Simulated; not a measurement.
{"formula": "HfRuSn", "space_group": "Pnma", "property": "Bader charges", "method": {"name": "r²SCAN, with Bader's analysis of the density", "program": "our DFT code", "known_error": "In our tests on over 100 crystals, our DFT code's and VASP's mean charges of an element differed by 0.01 e in the median, and by about 0.3 e at most, in perchlorates, where our DFT code's match a calculation with all the electrons."}, "notes": ["A Bader charge is not an oxidation state: in a salt it's usually smaller, and in an alloy it also counts how the atoms share the space.", "Our own script averages the atoms' charges, and gives any maximum of the density on a bond between two like atoms of a non-metal or metalloid to those atoms.", "Electrons between the atoms, as in an electride, count as an atom's unless the density has a maximum there.", "The values leave out spin–orbit coupling."], "caution": "The crystal's structure or ground state is in some doubt; see the notes after the results.", "structure": {"cell": {"a": 6.685, "b": 4.535, "c": 7.573}, "sites": [["Hf", "4c", -0.0099, 0.25, 0.2325], ["Ru", "4c", 0.1514, 0.25, 0.5578], ["Sn", "4c", 0.2531, 0.25, 0.9002]], "relaxed_in": "r²SCAN", "starting_structure": "a guess, made by putting other elements into a known structure and scaling its cell"}, "values": {"mean_charges_e": {"Hf": 1.55, "Ru": -1.22, "Sn": -0.33}, "mean_basin_volumes_Å3": {"Hf": 15.0, "Ru": 21.0, "Sn": 21.4}}, "ground_state": {"method": "r²SCAN", "program": "our DFT code", "energy_above_hull_meV_per_atom": 137, "magnetic_order": "none"}, "notes_on_the_results": {"notes": ["The remaining notes are on the crystal's structure and ground state.", "The crystal's relaxation moved far from the starting structure."]}, "run_times": {"this_property": ["Our DFT code, r²SCAN single point with Bader charges (12 atoms, 400 k-points): 33 s on 16 vCPUs (Intel Xeon)."]}}